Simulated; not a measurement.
{"formula": "Ba4Sb2O9", "space_group": "P6_3/m", "property": "dielectric response", "method": {"name": "r²SCAN perturbation theory, at 0 K", "program": "dft", "known_error": "In our tests against measurements, in r²SCAN, electronic permittivities of main-group and closed-shell compounds were typically 4% too high (65 crystals), and static ones under 20 were 4% off (85, mostly measured at room temperature)."}, "notes": ["The indices and the reflectance, at normal incidence, hold well below the gap and above the vibrations, and the polarisability is by Clausius and Mossotti's relation. A single permittivity is a mean over directions, and the single index and the reflectance follow from the mean electronic permittivity. The principal indices are listed lowest first, and the birefringence is their spread.", "Tensors have x along a and y in the plane of a and b, and a Born tensor is that of the atom at its site's listed position, with a row for each direction of the field. An element's sites are numbered in the structure's order.", "The listed frequencies are harmonic, at Γ and transverse, with each degenerate set given once. Stability away from Γ wasn't calculated.", "The values leave out spin–orbit coupling.", "The remaining notes are on the crystal's structure and ground state.", "The gap in r²SCAN is typically 20 to 30% too narrow, by our tests."], "values": {"static_permittivity": 15.0, "electronic_permittivity": 3.5, "ionic_permittivity": 11.5, "refractive_index": 1.87, "principal_refractive_indices": [1.841, 1.885, 1.885], "birefringence": 0.045, "reflectance_below_the_gap": 0.092, "electronic_polarisability_Å3_per_formula_unit": 28.8, "static_permittivity_tensor": [[13.9, 0, 0], [0, 13.9, 0], [0, 0, 17.2]], "electronic_permittivity_tensor": [[3.55, 0, 0], [0, 3.55, 0], [0, 0, 3.39]], "born_charges_e": [{"site": "Ba1", "mean": 2.59, "tensor": [[2.81, -0.03, 0], [0.03, 2.81, 0], [0, 0, 2.14]]}, {"site": "Ba2", "mean": 3.0, "tensor": [[2.56, 0.1, 0], [-0.1, 2.56, 0], [0, 0, 3.88]]}, {"site": "Ba3", "mean": 2.72, "tensor": [[3.04, -0.04, 0], [0.04, 3.04, 0], [0, 0, 2.08]]}, {"site": "Sb", "mean": 4.11, "tensor": [[4.1, 0.04, 0], [-0.04, 4.1, 0], [0, 0, 4.14]]}, {"site": "O1", "mean": -2.14, "tensor": [[-1.82, -0.16, 0], [-0.16, -2.39, 0], [0, 0, -2.23]]}, {"site": "O2", "mean": -2.14, "tensor": [[-2.04, -0.16, -0.04], [-0.15, -2.41, -0.54], [0.01, -0.56, -1.96]]}], "infrared_active_frequencies_cm-1": [65, 77, 98, 115, 129, 148, 167, 221, 297, 302, 375, 435, 501, 642, 688], "permittivity_that_each_adds": [1.86, 0.89, 0.2, 0.65, 3.79, 0.78, 0.64, 0.0, 0.78, 0.28, 0.97, 0.03, 0.24, 0.36, 0.05], "other_optical_frequencies_cm-1": [38, 40, 43, 44, 80, 83, 88, 103, 108, 111, 122, 126, 131, 133, 166, 166, 170, 203, 205, 228, 248, 258, 282, 289, 291, 293, 311, 361, 374, 377, 380, 425, 426, 435, 558, 559, 564, 643, 651, 652, 721, 722, 728], "highest_polar_longitudinal_frequency_cm-1": 715}, "structure": {"cell": {"a": 6.102, "c": 16.468}, "sites": [["Ba", "2a", 0, 0, 0.25], ["Ba", "2b", 0, 0, 0], ["Ba", "4f", "1/3", "2/3", 0.1258], ["Sb", "4f", "1/3", "2/3", 0.6613], ["O", "6h", 0.4785, 0.0497, 0.25], ["O", "12i", 0.1104, 0.3529, 0.6072]], "relaxed_in": "r²SCAN", "starting_structure": "a guess, made by putting other elements into another crystal's structure, and relaxing or resizing it with learned potentials"}, "ground_state": {"method": "r²SCAN", "program": "dft", "energy_above_hull_meV_per_atom": 0, "magnetic_order": "none"}, "notes_on_the_results": {"notes": ["Of the 11.5 that the ions add to the mean permittivity, 3.79 comes from the vibration at 129 cm⁻¹ (kinetic energy 49% Ba, 35% O and 16% Sb), 1.86 from that at 65 cm⁻¹ (70% Ba and 21% Sb) and 0.97 from that at 375 cm⁻¹ (70% O and 29% Sb). The polar vibrations' mean frequency, weighted by what each adds and taken over inverse squares, is 109 cm⁻¹.", "The lowest optical vibration's kinetic energy is 51% Ba, 28% O and 22% Sb, and the highest one's 95% O.", "The structure's symmetry forbids piezoelectricity."]}, "run_times": {"this_property": ["r²SCAN DFPT Γ-point phonons, permittivity and Born charges with their ground state (30 atoms, 32 k-points, further k-points of its own for the field's response): 92 s on 16 vCPUs (AMD EPYC)."]}}